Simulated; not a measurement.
{"formula": "CuMn2Se2S2", "space_group": "F-43m", "property": "magnetocrystalline anisotropy and orbital moments", "method": {"name": "r²SCAN with spin–orbit coupling, by second variation with a local stand-in for r²SCAN's exchange–correlation kernel in the spins' response", "program": "dft", "known_error": "We haven't tested its orbital moments against measurements."}, "notes": ["These values belong to the calculated collinear order, which may well not be the real one, and another order would have others.", "Orbital moments are means over a site's atoms, within atomic spheres, in second variation, and positive where parallel to the atom's spin.", "The finest k-mesh has 216 points, with 148 empty bands and a smearing of 0.1 eV.", "An element's sites are numbered as they come in the structure.", "The remaining notes are on the crystal's structure and ground state.", "Without a U, r²SCAN can turn an insulating sulfide or selenide with moments into a metal, as r²SCAN did GaV₄S₈ in our tests, though most such metals had no gap in HSE06 either.", "r²SCAN can give a metal moments that are too large, or that the real one lacks, and can choose the wrong order."], "caution": "The crystal's structure or ground state is in some doubt; see the notes after the results.", "structure": {"cell": {"a": 10.18}, "sites": [["Cu", "4a", 0, 0, 0], ["Cu", "4c", 0.25, 0.25, 0.25], ["Mn", "16e", 0.619, 0.619, 0.619], ["Se", "16e", 0.8677, 0.8677, 0.8677], ["S", "16e", 0.3814, 0.3814, 0.3814]], "relaxed_in": "r²SCAN", "starting_structure": "a guess, made by putting other elements into another crystal's structure, and relaxing or resizing it with learned potentials"}, "values": {"anisotropy_constant_MJ_per_m3": null, "spin_magnetisation_T": 0.62, "orbital_moments_μB": {"spins along a": {"Cu1": 0.009, "Cu2": 0.013, "Mn": 0.008, "Se": 0.011}}}, "ground_state": {"method": "r²SCAN", "program": "dft", "energy_above_hull_meV_per_atom": 8, "magnetic_order": "ferromagnetic"}, "notes_on_the_results": {"notes": ["Spin–orbit coupling is added to the collinear state by second variation. In r²SCAN the spin moments within atomic spheres are Cu1 −0.20, Cu2 −0.11, Mn 3.61, Se −0.15, S −0.07 μB.", "The crystal and its order are cubic, so to second order in the coupling no direction is favoured. The fourth-order constant that is left isn't calculated. In a metal it is usually some hundredths of a MJ/m³, but can be much more where an atom has a large orbital moment.", "The remaining notes are on the crystal's structure and ground state.", "The Mn ions lie on a symmetry axis and, by a rough count from the net moment, may have their d level partly filled, and no run started from a Jahn–Teller distortion that alternates from ion to ion. So r²SCAN could have missed a gap that needs such a distortion, or an order of the orbitals or charges."]}, "run_times": {"this_property": ["r²SCAN single point with force-theorem magnetic anisotropy (14 atoms, 6×6×6 k-mesh, spin-polarised): 54 s on 16 vCPUs (AMD EPYC)."]}}